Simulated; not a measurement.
{"series": "Wet etching by water, helped by HF, with 3 further water molecules: Si–SiH₃, with H or OH on the centre", "what_changes": "the number of OH groups on the centre", "about": "These values are gathered from the members' own records, and the series may have further members that aren't given here. A pair of members is compared in the methods that have both. The methods disagree on it if two put it in opposite orders, each by more than any stated margin, and it's otherwise too close to tell if one is within that margin. Signs are counted likewise. A percentage is null where the mean size is within the margin. Agreement between methods doesn't show that they're right.", "quantities": [{"quantity": "the free-energy barrier at 25 °C, in kJ/mol, as the largest rise from the separate reactants, their complex or an intermediate", "methods_and_checks": ["Each cluster is a free molecule, whose name gives the bond that breaks after a dash, or as atoms 1 and 2 of its SMILES, and one step's rate isn't a film's etch rate. The functionals' values are def2-TZVPD single points by PySCF 2.15.1, in SMD water unless another continuum is named, on B3LYP-D4's structures, which a learned potential proposed, and with B3LYP-D4's vibrations. Any CCSD(T) is Psi4 1.11's DLPNO, with MP2's correction to the basis limit and ωB97M-V's solvation. The separate reactants are the cluster alone, and the etchant with its waters, each at 1 mol/L but for water, which is pure. Every method's barrier is along the path whose top is the lowest found by ωB97M-V, though it may start from a minimum beside that path, and every method's highest free energy is on that same path, which needn't be the lowest by the other methods. These calculations missed their check against measurements. ωB97M-V's barriers are 13 kJ/mol (17%) off on average for molecules in water, and order 49 of 53 clearly different pairs rightly, but its differences are about as far off as the measured ones are large. Against films' etch rates it's 27 kJ/mol (30%) off for Si, Ge and their compounds, and 44 (54%) too low for metals' oxides. It orders only 24 of 35 clear pairs of films rightly, and wrongly makes nitride faster than silica in dilute HF, and Ge slower than Si in H₂O₂.", "Water's own path also runs in such a bath, so a barrier above water's doesn't mean that this etchant slows the step."], "members": [{"member": "SiH₃–SiH₃", "note": "Direct.", "ωB97M-V": 137.4, "PBE0-D3(BJ)": 137.6, "r²SCAN-D4": 133.5, "LC-ωPBE-D3(BJ)": 150.4, "CCSD(T)": 152.8, "ωB97M-V in C-PCM": 147.5}, {"member": "Si(OH)₃–SiH₃", "note": "Associative. Its record lists a doubt.", "ωB97M-V": 105.4, "PBE0-D3(BJ)": 101.9, "r²SCAN-D4": 97.1, "LC-ωPBE-D3(BJ)": 120.0, "CCSD(T)": 119.7, "ωB97M-V in C-PCM": 112.4}], "agreement": {"margin": 4.0, "all methods": {"on_each_member's_sign": {"agree": 2, "disagree": 0}, "on_each_pair's_order": {"agree": 1, "disagree": 0}}, "PBE0-D3(BJ) against ωB97M-V": {"on_each_member's_sign": {"agree": 2, "disagree": 0}, "on_each_pair's_order": {"agree": 1, "disagree": 0}, "mean_difference": -1.65, "mean_absolute_difference_as_percent_of_the_mean_size": 1.5, "mean_absolute_difference_in_changes_between_members_as_percent_of_their_mean_size": 11.6}, "r²SCAN-D4 against ωB97M-V": {"on_each_member's_sign": {"agree": 2, "disagree": 0}, "on_each_pair's_order": {"agree": 1, "disagree": 0}, "mean_difference": -6.1, "mean_absolute_difference_as_percent_of_the_mean_size": 5.0, "mean_absolute_difference_in_changes_between_members_as_percent_of_their_mean_size": 13.8}, "LC-ωPBE-D3(BJ) against ωB97M-V": {"on_each_member's_sign": {"agree": 2, "disagree": 0}, "on_each_pair's_order": {"agree": 1, "disagree": 0}, "mean_difference": 13.8, "mean_absolute_difference_as_percent_of_the_mean_size": 11.4, "mean_absolute_difference_in_changes_between_members_as_percent_of_their_mean_size": 5.0}, "CCSD(T) against ωB97M-V": {"on_each_member's_sign": {"agree": 2, "disagree": 0}, "on_each_pair's_order": {"agree": 1, "disagree": 0}, "mean_difference": 14.9, "mean_absolute_difference_as_percent_of_the_mean_size": 12.2, "mean_absolute_difference_in_changes_between_members_as_percent_of_their_mean_size": 3.4}, "ωB97M-V in C-PCM against ωB97M-V": {"on_each_member's_sign": {"agree": 2, "disagree": 0}, "on_each_pair's_order": {"agree": 1, "disagree": 0}, "mean_difference": 8.55, "mean_absolute_difference_as_percent_of_the_mean_size": 7.0, "mean_absolute_difference_in_changes_between_members_as_percent_of_their_mean_size": 9.7}}}, {"quantity": "the path's highest free energy above the separate reactants at 25 °C, in kJ/mol", "methods_and_checks": ["Each cluster is a free molecule, whose name gives the bond that breaks after a dash, or as atoms 1 and 2 of its SMILES, and one step's rate isn't a film's etch rate. The functionals' values are def2-TZVPD single points by PySCF 2.15.1, in SMD water unless another continuum is named, on B3LYP-D4's structures, which a learned potential proposed, and with B3LYP-D4's vibrations. Any CCSD(T) is Psi4 1.11's DLPNO, with MP2's correction to the basis limit and ωB97M-V's solvation. The separate reactants are the cluster alone, and the etchant with its waters, each at 1 mol/L but for water, which is pure. Every method's barrier is along the path whose top is the lowest found by ωB97M-V, though it may start from a minimum beside that path, and every method's highest free energy is on that same path, which needn't be the lowest by the other methods. These calculations missed their check against measurements. ωB97M-V's barriers are 13 kJ/mol (17%) off on average for molecules in water, and order 49 of 53 clearly different pairs rightly, but its differences are about as far off as the measured ones are large. Against films' etch rates it's 27 kJ/mol (30%) off for Si, Ge and their compounds, and 44 (54%) too low for metals' oxides. It orders only 24 of 35 clear pairs of films rightly, and wrongly makes nitride faster than silica in dilute HF, and Ge slower than Si in H₂O₂.", "Water's own path also runs in such a bath, so a barrier above water's doesn't mean that this etchant slows the step."], "members": [{"member": "SiH₃–SiH₃", "ωB97M-V": 137.4, "PBE0-D3(BJ)": 137.6, "r²SCAN-D4": 133.5, "LC-ωPBE-D3(BJ)": 150.4, "CCSD(T)": 152.8, "ωB97M-V in C-PCM": 147.5}, {"member": "Si(OH)₃–SiH₃", "ωB97M-V": 105.4, "PBE0-D3(BJ)": 101.9, "r²SCAN-D4": 97.1, "LC-ωPBE-D3(BJ)": 120.0, "CCSD(T)": 119.7, "ωB97M-V in C-PCM": 112.4}], "agreement": {"margin": 4.0, "all methods": {"on_each_member's_sign": {"agree": 2, "disagree": 0}, "on_each_pair's_order": {"agree": 1, "disagree": 0}}, "PBE0-D3(BJ) against ωB97M-V": {"on_each_member's_sign": {"agree": 2, "disagree": 0}, "on_each_pair's_order": {"agree": 1, "disagree": 0}, "mean_difference": -1.65, "mean_absolute_difference_as_percent_of_the_mean_size": 1.5, "mean_absolute_difference_in_changes_between_members_as_percent_of_their_mean_size": 11.6}, "r²SCAN-D4 against ωB97M-V": {"on_each_member's_sign": {"agree": 2, "disagree": 0}, "on_each_pair's_order": {"agree": 1, "disagree": 0}, "mean_difference": -6.1, "mean_absolute_difference_as_percent_of_the_mean_size": 5.0, "mean_absolute_difference_in_changes_between_members_as_percent_of_their_mean_size": 13.8}, "LC-ωPBE-D3(BJ) against ωB97M-V": {"on_each_member's_sign": {"agree": 2, "disagree": 0}, "on_each_pair's_order": {"agree": 1, "disagree": 0}, "mean_difference": 13.8, "mean_absolute_difference_as_percent_of_the_mean_size": 11.4, "mean_absolute_difference_in_changes_between_members_as_percent_of_their_mean_size": 5.0}, "CCSD(T) against ωB97M-V": {"on_each_member's_sign": {"agree": 2, "disagree": 0}, "on_each_pair's_order": {"agree": 1, "disagree": 0}, "mean_difference": 14.9, "mean_absolute_difference_as_percent_of_the_mean_size": 12.2, "mean_absolute_difference_in_changes_between_members_as_percent_of_their_mean_size": 3.4}, "ωB97M-V in C-PCM against ωB97M-V": {"on_each_member's_sign": {"agree": 2, "disagree": 0}, "on_each_pair's_order": {"agree": 1, "disagree": 0}, "mean_difference": 8.55, "mean_absolute_difference_as_percent_of_the_mean_size": 7.0, "mean_absolute_difference_in_changes_between_members_as_percent_of_their_mean_size": 9.7}}}]}